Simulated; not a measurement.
{"material": "Pnna GeAsSe(001) on Fm-3m LaAs(100)", "family": "junctions of semiconductors and insulators", "design": {"substrate": "LaAs", "film": "GeAsSe", "fit": 1}, "method": "Our DFT code. r²SCAN+rVV10 with PAW at 480 eV and a dipole correction, on two stoichiometric slabs that meet at one interface, in vacuum. A metal's slab is about 12 Å thick, and another's about 18 to 22 Å, or less in the densest crystals. The learned potential PET-MAD, with D3, thins the strained film, relaxes each slab's far face, and searches the placings of a few stored endings. It moves a magnetic metal, and some other magnets, only as a whole, and those thin as a usual metal does. For up to three pairs of endings, DFT then relaxes up to 6 Å on each side of the interface, with the rest of the film rigid, and the same atoms of each slab alone. The values are those of the pair with the highest work of separation less the cost of its two cuts, which is the potential's less what the bare slabs gain in DFT. Band edges are the unstrained bulk crystals' in HSE06, plus spin–orbit shifts from r²SCAN in VASP where an element is as heavy as Cu (in a magnet, only with Se, Br, Te or I). They are lined up by the atoms' potentials in each slab's middle, and followed to the interface along any field there. Where a metal's carriers enter r²SCAN's own bands, they are read just behind the relaxed atoms. The crystals were relaxed once beforehand in VASP's r²SCAN+rVV10, and PET-MAD ranked their faces.", "check_against_measurements": {"summary": "The valence offsets were compared with published measurements on 103 pairs, whatever face was measured, and the conduction offsets on 40, many of them derived from measured gaps. They were 0.91 and 0.93 eV off (root mean square). Half of the valence offsets were within 0.38 eV, but 19 missed by over 1 eV, and the worst by 3.9 eV. Sorted afterwards, those with a face that is said to be made neutral by a partly filled plane, or with a warning of a field, did no better than predicting no change, and those with a gap of over 6 eV were about 1.2 eV off. The work and the dipole are unchecked. About a fifth of the library was added after this comparison: most of its magnets, ordered alloys and semimetals, every crystal of over 24 atoms, and those with Pr, Nd or a noble gas.", "properties": {"valence offset": {"bar": "missed, with a mean error in a change of 0.92 eV, against a bar of 0.35 and 1.76 for predicting no change", "least_change_taken_as_resolved": "0.95 eV"}, "conduction offset": {"bar": "missed, with a mean error in a change of 0.70 eV, against a bar of 0.35 and 1.42 for predicting no change", "least_change_taken_as_resolved": "0.95 eV"}}}, "known_limit": "Our DFT code often warns that a k-mesh, which is shifted off Γ, lacks the crystal's symmetry. For 107 bulk crystals with that warning, the HSE06 gaps were within 0.1 eV of VASP's. Its effect on the slabs is untested.", "no_result": "LaAs has no gap in HSE06 with spin–orbit coupling.", "run_times": ["r²SCAN+rVV10 potentials and edges of a bulk crystal in our DFT code, 2 runs (2 to 24 atoms): 5 to 32 s each on 16 vCPUs (AMD EPYC, Intel Xeon).", "HSE06 band edges of a bulk crystal in our DFT code (2 atoms): 5 s on 16 vCPUs (AMD EPYC).", "HSE06 band edges of a bulk crystal in our DFT code (24 atoms): 33 s on 60 vCPUs (Intel Xeon).", "structure search with the learned potential PET-MAD and D3 (176 atoms): 336 s on 16 vCPUs (AMD EPYC)."]}